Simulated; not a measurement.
{"formula": "Y2ZnPtO6", "space_group": "P2_1/c", "property": "effective masses", "method": {"name": "r²SCAN without spin–orbit coupling or phonons, as the bare bands' conductivity masses, averaged over each edge's carriers at 300 K", "program": "The DFT code and BoltzTraP2 26.3.1", "known_error": "We have no test on the edges of a gap that may lie between d levels, whose masses depend strongly on the functional."}, "notes": ["A carrier's mass is the harmonic mean over directions.", "The distance to the next band is the least at one k-point, among the states within 0.1 eV of the edge.", "Spin–orbit coupling on its heavy atoms can change the masses markedly.", "Coordinates of k are in the reciprocal axes of the conventional cell.", "The remaining notes are on the crystal's structure and ground state.", "The gap of an oxide of Zn, Cd, In or tetravalent Sn in r²SCAN is often half the real one."], "caution": "Some of these results are doubtful; see the notes after them.", "values": {"electron_mass_mₑ": 1.9, "electron_masses_by_direction_mₑ": {"along b": 1.3, "at 9° from the normal to the ab plane": 2.0, "at 9° from a": 2.9}, "electron_density_of_states_mass_mₑ": 3.2, "effective_density_of_conduction_states_at_300_K_per_cm3": 1.4e+20, "conduction_bottom_at": "zone-boundary point k = (0.5, 0.5, −0.5)", "distance_to_the_next_conduction_band_eV": 0.0, "hole_mass_mₑ": 1.9, "hole_masses_by_direction_mₑ": {"at 23° from the normal to the bc plane": 1.5, "along b": 1.8, "at 3° from [10−1]": 3.1}, "hole_density_of_states_mass_mₑ": 2.4, "effective_density_of_valence_states_at_300_K_per_cm3": 9.5e+19, "valence_top_at": "Γ", "distance_to_the_next_valence_band_eV": 0.0}, "structure": {"cell": {"a": 5.311, "b": 5.719, "c": 9.277, "beta": 124.66}, "sites": [["Y", "4e", 0.273, 0.0772, 0.7495], ["Zn", "2a", 0, 0, 0], ["Pt", "2d", 0.5, 0, 0.5], ["O", "4e", 0.1281, 0.0485, 0.2529], ["O", "4e", 0.2481, 0.6895, 0.0599], ["O", "4e", 0.3823, 0.1968, 0.0618]], "relaxed_in": "r²SCAN", "starting_structure": "a guess, made by putting other elements into another crystal's structure, and relaxing or resizing it with learned potentials"}, "ground_state": {"method": "r²SCAN", "program": "dft", "energy_above_hull_meV_per_atom": 43, "magnetic_order": "none"}, "notes_on_the_results": {"notes": ["Two bands meet at the conduction bottom, to within 5 meV.", "With spin–orbit coupling the valence top is at the zone-boundary point k = (0.5, 0.5, −0.5), so the holes' masses may differ from these."]}, "run_times": {"this_property": ["r²SCAN single point with band energies, 5 runs (20 atoms, 36 k-points): from 10 s (bands at 74 k-points) to 20 s (bands at 320 k-points) on 16 vCPUs (AMD EPYC), summing to 70 s.", "BoltzTraP2, band interpolation and Boltzmann transport (20 atoms, 6 bands, 532 irreducible k-points): 14 s on 4 vCPUs (AMD EPYC).", "Together these used 20 vCPU-minutes."]}}